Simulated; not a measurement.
{"material": "Im-3m Nb(110) on P-42₁m BaTe₃(100)", "family": "metals on semiconductors and insulators", "design": {"substrate": "BaTe3", "film": "Nb", "fit": 1}, "method": "One abrupt interface between two stoichiometric slabs in vacuum, at 0 K, with the film strained to the substrate. Indices are on the axes of each space group's standard setting. Each crystal was relaxed beforehand in r²SCAN+rVV10 in VASP. The learned potential PET-MAD ranked its faces and endings, and with D3 chose the arrangement, and but for magnetic metals and some other magnets set the film's thinning and inner displacements and each slab's far face, which DFT holds as they are. r²SCAN+rVV10 in our DFT code (PAW, 480 eV, dipole correction) relaxed up to 6 Å on each side of the interface, and the same atoms of each slab alone, for up to three pairs of endings. The values are those of the pair with the highest work of separation less the cost of its two cuts, which is the potential's less what the bare slabs gain in DFT. Band edges are those of the unstrained bulk crystals in HSE06, plus any spin–orbit shift from r²SCAN in VASP, lined up by the atoms' potentials in each slab's middle, and followed to the interface along any field there.", "check_against_measurements": {"summary": "The barriers were compared with published measurements on 249 pairs, whatever face was measured and with a pair's two barriers related by its measured gap, and were 0.45 eV off for electrons and 0.53 for holes (root mean square), with the largest misses on wide gaps. Their differences between two substrates under one metal beat predicting none, though for electrons only narrowly without the gaps of over 5 eV, but those between two metals on one substrate didn't: they were 0.44 eV off against 0.38, though 70% of those measured at 0.2 eV or more had the right sign. The works were compared with those of 62 pairs, mostly from liquid drops on ceramics or glass and then raised by 28% (the median by which the solid metals' calculated surface energies exceed their liquids' measured surface tensions), and were 0.76 J/m² too high on average, most of all on nitrides, SiC and diamond, and their differences were worse than predicting none (1.04 against 0.54 J/m²). The dipole is unchecked. Where two metals' barriers were calculated to differ by 0.65 eV or more, the measured difference was typically a third of that, so a ranking of metals is the calculation's, and may not hold in real contacts. The 25 electron barriers that were calculated at 0.6 eV or less, with 1.5 eV or more for holes, were 0.5 eV too low on average. About a fifth of the library was added after this comparison: most of its magnets, ordered alloys and semimetals, every crystal of over 24 atoms, and those with Pr, Nd or a noble gas. Eleven electron barriers with those metals, seven of them Cr's, were then 0.77 eV off, or 0.43 without Cr on BN, which was 2.2 eV too low. Three more were stopped unfinished.", "properties": {"electron barrier": {"bar": "missed, with an error in a change of substrate of 0.63 eV, against a bar of 0.40 and 1.31 for predicting no change", "least_change_taken_as_resolved": "0.65 eV"}, "hole barrier": {"bar": "missed, with an error in a change of substrate of 0.80 eV, against a bar of 0.40 and 1.71 for predicting no change", "least_change_taken_as_resolved": "0.8 eV"}}, "failed": {"a barrier's change between two metals on one substrate": "an error of 0.44 eV, against a bar of 0.40 and 0.38 for predicting no change", "work of separation": "an error in a change of 1.04 J/m², against a bar of 0.45 and 0.54 for predicting no change"}}, "known_limit": "Against measurements of liquid metals on crystals with a gap, this method's works of separation did worse than predicting no change. They are those of ideal, clean faces, and can be many times the measured ones, above all on diamond, SiC and nitrides.", "warnings": ["Nothing tests how far the two crystals would react in time, or whether this interface could be grown. Other faces, endings or oxygen contents can give very different values."], "caution": "Some of these results are doubtful; see the notes after them.", "substrate": {"formula": "BaTe3", "space_group": "P-42_1m", "lattice_lengths_A": [7.971, 7.971, 4.426], "face": "(100)", "cells_in_the_ending": 1, "outer_planes_before_relaxing": "Te, BaTe at 1.6 Å", "on_the_relaxed_bare_face": "each element's outermost atom lies at a depth of 0.0 Å for Te and 2.0 Å for Ba", "hse06_gap_eV": 1.38, "r2scan_rvv10_gap_without_spin_orbit_coupling_eV": 1.07, "spin_orbit_coupling_included": true, "bare_ionisation_energy_eV": 5.68, "bare_electron_affinity_eV": 4.3}, "film": {"formula": "Nb", "space_group": "Im-3m", "lattice_lengths_A": [3.294, 3.294, 3.294], "face": "(110)", "cells_in_the_ending": 1, "outer_planes_before_relaxing": "Nb, Nb at 2.3 Å", "note": "The lattice lengths are the unstrained crystal's, and the bare levels the strained film's.", "bare_work_function_eV": 4.68}, "fit": "9 cells of Nb(110) on 2 of BaTe₃(100), with [1-12] along [010], in 70.6 Å² and 93 atoms; the film is strained by +3.4% and −1.2% in the plane and −1.7% along its normal", "values": {"electron_barrier_eV": 1.06, "hole_barrier_eV": 0.32, "work_of_separation_J_per_m2": 2.64, "shortest_distance_across_A": 2.73, "interface_dipole_eV": -0.69}, "standard_errors": {}, "definitions": {"electron_barrier_eV": "The substrate's conduction edge less the Fermi level.", "hole_barrier_eV": "The Fermi level less the substrate's valence edge.", "work_of_separation_J_per_m2": "The energy to part the interface into two relaxed slabs, with the film still strained.", "shortest_distance_across_A": "The shortest distance between an atom of the substrate and one of the film.", "interface_dipole_eV": "How far joining raises the film's levels against the substrate's, from where a common vacuum level puts them."}, "search": ["the learned potential PET-MAD, with D3's dispersion, relaxed 32 placings, and has a work of separation of 2.67 J/m² for this one", "BaTe₃ ends, before relaxing and in one cell of its face, in Te, BaTe at 1.6 Å"], "other_endings": [], "bonding": "shortest distance across 2.73 Å (Nb–Te, the film's atom first); contacts within 1.17 times their covalent radii and 0.7 Å of both atoms' shortest: Nb–Te 18.4 per nm² at 2.73–3.31 Å", "structure": {"cell_A": [[0.0, 7.971, 0.0], [-8.853, 0.0, 0.0], [0.0, 0.0, 48.0]], "symbols": "Te Ba Te Te Te Ba Te Te Te Ba Te Te Te Ba Te Te Te Ba Te Te Te Ba Te Te Te Ba Te Te Te Ba Te Te Te Ba Te Te Te Ba Te Te Te Ba Te Te Te Ba Te Te Nb Nb Nb Nb Nb Nb Nb Nb Nb Nb Nb Nb Nb Nb Nb Nb Nb Nb Nb Nb Nb Nb Nb Nb Nb Nb Nb Nb Nb Nb Nb Nb Nb Nb Nb Nb Nb Nb Nb Nb Nb Nb Nb Nb Nb", "substrate_atoms": 48, "positions_from_the_learned_potential_A": [[-2.25, 1.98, 6.67], [-4.42, 3.97, 8.67], [-0.5, 0.34, 8.1], [-2.17, 6.57, 9.73], [-2.2, 2.36, 10.79], [-4.43, 0.0, 12.34], [-3.89, 3.99, 12.34], [-2.23, 5.59, 13.94], [-2.2, 1.6, 14.73], [-4.43, 3.99, 16.33], [-0.54, 0.0, 16.33], [-2.2, 6.37, 17.93], [-2.23, 2.38, 18.71], [-4.43, 0.0, 20.31], [-3.89, 3.99, 20.31], [-2.23, 5.59, 21.91], [-2.2, 1.6, 22.7], [-4.43, 3.99, 24.3], [-0.54, 0.0, 24.3], [-2.09, 6.31, 25.98], [-2.34, 3.03, 26.91], [-4.46, 0.62, 27.79], [-4.98, 3.89, 30.06], [-1.94, 6.65, 30.1], [-6.67, 1.98, 6.67], [-8.85, 3.97, 8.67], [-4.92, 0.34, 8.1], [-6.6, 6.57, 9.73], [-6.63, 2.36, 10.79], [0.0, 0.0, 12.34], [-8.32, 3.99, 12.34], [-6.66, 5.59, 13.94], [-6.62, 1.6, 14.73], [0.0, 3.99, 16.33], [-4.96, 0.0, 16.33], [-6.62, 6.37, 17.93], [-6.66, 2.38, 18.71], [0.0, 0.0, 20.31], [-8.32, 3.99, 20.31], [-6.66, 5.59, 21.91], [-6.62, 1.6, 22.7], [0.0, 3.99, 24.3], [-4.96, 0.0, 24.3], [-6.51, 6.32, 26.01], [-6.72, 2.91, 26.75], [-0.1, 0.67, 27.71], [-8.82, 3.5, 30.06], [-6.8, 7.39, 30.16], [-4.51, 2.54, 41.33], [-5.5, 3.87, 39.14], [-4.52, 2.54, 36.83], [-5.51, 3.87, 34.48], [-4.41, 2.52, 32.35], [-7.46, 2.54, 41.33], [-8.45, 3.87, 39.14], [-7.47, 2.54, 36.83], [-8.42, 3.86, 34.46], [-7.34, 2.45, 32.15], [-6.48, 5.19, 41.33], [-7.46, 6.52, 39.14], [-6.48, 5.19, 36.83], [-7.49, 6.51, 34.47], [-6.53, 5.18, 32.06], [-5.5, 7.85, 41.33], [-6.48, 1.21, 39.14], [-5.5, 7.85, 36.83], [-6.5, 1.22, 34.55], [-5.39, 7.9, 32.5], [-1.56, 2.54, 41.33], [-2.55, 3.87, 39.14], [-1.56, 2.54, 36.83], [-2.53, 3.9, 34.54], [-1.52, 2.56, 32.33], [-0.58, 5.19, 41.33], [-1.56, 6.52, 39.14], [-0.58, 5.19, 36.83], [-1.58, 6.53, 34.54], [-0.63, 5.19, 32.16], [-8.45, 7.85, 41.33], [-0.58, 1.21, 39.14], [-8.45, 7.85, 36.83], [-0.56, 1.22, 34.55], [-8.61, 7.85, 32.25], [-3.53, 5.19, 41.33], [-4.51, 6.52, 39.14], [-3.53, 5.19, 36.83], [-4.52, 6.48, 34.57], [-3.54, 5.25, 32.21], [-2.54, 7.85, 41.33], [-3.53, 1.21, 39.14], [-2.55, 7.85, 36.83], [-3.52, 1.24, 34.66], [-2.63, 0.02, 32.36]], "relaxed_positions_A": [[-2.25, 1.98, 6.67], [-4.42, 3.97, 8.67], [-0.5, 0.34, 8.1], [-2.17, 6.57, 9.73], [-2.2, 2.36, 10.79], [-4.43, 0.0, 12.34], [-3.89, 3.99, 12.34], [-2.23, 5.59, 13.94], [-2.2, 1.6, 14.73], [-4.43, 3.99, 16.33], [-0.54, 0.0, 16.33], [-2.2, 6.37, 17.93], [-2.23, 2.38, 18.71], [-4.43, 0.0, 20.31], [-3.89, 3.99, 20.31], [-2.23, 5.59, 21.91], [-2.2, 1.6, 22.7], [-4.43, 3.99, 24.3], [-0.54, 0.0, 24.3], [-2.15, 6.35, 25.95], [-2.33, 3.03, 26.96], [-4.42, 0.59, 27.82], [-5.04, 3.86, 30.02], [-1.91, 6.53, 30.06], [-6.67, 1.98, 6.67], [-8.85, 3.97, 8.67], [-4.92, 0.34, 8.1], [-6.6, 6.57, 9.73], [-6.63, 2.36, 10.79], [0.0, 0.0, 12.34], [-8.32, 3.99, 12.34], [-6.66, 5.59, 13.94], [-6.62, 1.6, 14.73], [0.0, 3.99, 16.33], [-4.96, 0.0, 16.33], [-6.62, 6.37, 17.93], [-6.66, 2.38, 18.71], [0.0, 0.0, 20.31], [-8.32, 3.99, 20.31], [-6.66, 5.59, 21.91], [-6.62, 1.6, 22.7], [0.0, 3.99, 24.3], [-4.96, 0.0, 24.3], [-6.56, 6.38, 25.99], [-6.68, 2.86, 26.79], [-0.11, 0.64, 27.67], [-8.82, 3.44, 30.06], [-6.83, 7.32, 30.1], [-4.51, 2.51, 41.27], [-5.5, 3.84, 39.08], [-4.52, 2.51, 36.77], [-5.51, 3.85, 34.46], [-4.45, 2.44, 32.27], [-7.46, 2.51, 41.27], [-8.45, 3.84, 39.08], [-7.47, 2.51, 36.77], [-8.42, 3.81, 34.47], [-7.35, 2.42, 32.17], [-6.48, 5.16, 41.27], [-7.47, 6.49, 39.08], [-6.48, 5.16, 36.77], [-7.49, 6.48, 34.44], [-6.53, 5.15, 32.08], [-5.5, 7.82, 41.27], [-6.48, 1.18, 39.08], [-5.5, 7.82, 36.77], [-6.49, 1.18, 34.51], [-5.37, 7.81, 32.38], [-1.56, 2.51, 41.27], [-2.55, 3.84, 39.08], [-1.57, 2.51, 36.77], [-2.56, 3.85, 34.49], [-1.61, 2.52, 32.3], [-0.58, 5.16, 41.27], [-1.56, 6.49, 39.08], [-0.58, 5.16, 36.77], [-1.58, 6.48, 34.49], [-0.6, 5.14, 32.17], [-8.45, 7.82, 41.27], [-0.58, 1.18, 39.08], [-8.45, 7.82, 36.77], [-0.58, 1.17, 34.51], [-8.6, 7.81, 32.21], [-3.53, 5.16, 41.27], [-4.52, 6.49, 39.08], [-3.53, 5.16, 36.77], [-4.51, 6.47, 34.53], [-3.55, 5.2, 32.14], [-2.55, 7.82, 41.27], [-3.53, 1.18, 39.08], [-2.55, 7.82, 36.77], [-3.53, 1.2, 34.58], [-2.61, -0.03, 32.29]], "largest_force_eV_per_A": 0.033}, "notes_on_the_results": {"warnings": ["The joined cell has rearranged, moving an atom of Te in BaTe₃ by 2.1 Å, and another search could end elsewhere.", "The crystals have begun to react or mix, and the values include that. These atoms have lost at least half of their shortest bonds to their own crystal, and are bonded to the other: 3 Te of BaTe₃ (from Te to Nb)."]}, "run_times": ["structure search with the learned potential PET-MAD and D3 (93 atoms): 110 s on 16 vCPUs (Intel Xeon).", "r²SCAN+rVV10 potentials and edges of a bulk crystal in our DFT code (8 atoms): 6 s on 16 vCPUs (AMD EPYC).", "HSE06 band edges of a bulk crystal in our DFT code (8 atoms): 32 s on 16 vCPUs (Intel Xeon).", "r²SCAN+rVV10 relaxation of a slab in our DFT code, 3 runs (45 to 93 atoms): 30 to 226 s each on 16 vCPUs (AMD EPYC, Intel Xeon).", "r²SCAN+rVV10 single point of a slab in our DFT code, 3 runs (45 to 93 atoms): 19 to 211 s each on 16 vCPUs (AMD EPYC)."]}